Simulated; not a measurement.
{"series": "Thermal ALD on NiAl(110) from Ni(PF3)4", "what_changes": "the co-reactant", "about": "These values are gathered from the members' own records, and the series may have further members that aren't given here. A pair of members is compared in the methods that have both. The methods disagree on it if two put it in opposite orders, each by more than any stated margin, and it's otherwise too close to tell if one is within that margin. Signs are counted likewise. A percentage is null where the mean size is within the margin. Agreement between methods doesn't show that they're right.", "quantities": [{"quantity": "the width of the film's window of self-limited growth up to 400 °C, in K (25 for each temperature in it)", "methods_and_checks": ["Our own mean-field simulations of thermal ALD on one face of the film, every 25 °C from 50 to 650 °C, with rate constants from plane-wave DFT: rev-vdW-DF2's structures and vibrations, and each functional's single points. Doses are 10 Pa of the precursor for 2 s and 100 Pa of each co-reactant for 10 s. optB88-vdW is close kin to rev-vdW-DF2, and RPBE has no dispersion, which can give a molecule a false barrier to landing. The model has only the film's own surface and buries free carbon only where a quantity says so, so it can miss the decomposition that ends a real window. It assumes that by-products never return, so that an uphill cycle can run, that a dose of Si or B limits itself, and that just one layer of a compound film can react in a cycle, and mixes freely. It also assumes that H and a co-reactant's own species don't crowd the precursor's, though in DFT's layers they do. Many windows rest on that, so a note gives rev-vdW-DF2's value with shared crowding where it differs. Each cycle has its own list of steps, whose choice can change a carbon-bearing precursor's growth hundreds of times, and decide whether there is any. A full layer can jam, since a step's products need their whole size in it, which can give a false lack of growth. Growth can be very sensitive to those sizes: making one residue 7% smaller cut one cycle's a hundredfold, and giving fragments that differ only in H their own sizes, in place of one, moved some onsets by over 200 K, in several functionals alike. Growth counts as the film's where it's near its composition, the precursor doesn't go on depositing with its residues, and no one foreign solid stays favoured, with over one atom a nm² of its foreign elements on the face, through all the doses (in unlimited growth, the precursor's) of the last cycle, or of most of the last ones where they swing. One usually is after some dose, so a real film may be impure. Growth doesn't count as self-limited where a longer dose of the precursor, or of a co-reactant with Al or Zn, was found to raise the deposit steeply, to several layers. All four functionals put every checked deposition from a halide, a carbonyl or RuO4 too far uphill, by about half of its enthalpy's mean size, so a lack of growth, or etching, may be false even where they agree. This model missed our pass mark against published processes (70% of each outcome right, and temperatures within 50 K, better than guessing their median and 75% in order). So did an earlier version, whose cases guided its changes. It ran at its own doses, on flat faces, and is fitted to no case, but wasn't built blind to any. Growth counted, self-limited or not, at any temperature that the paper tried, unless one foreign solid stayed favoured. The figures are rev-vdW-DF2's. Its new cases are too few for a pass. Of 6 processes that grew the metal, it grew it in 3, but all of those are just old cases with one more dose. In 6 that grew an oxide or a nitride, it grew no metal, but nothing else either. For 7 precursors, its temperatures of decomposition were a mean 219 K from the published ones (42% of the absolute temperature; +162 K with its sign), or 120 K (23%; +40 K) if their carbon can become graphite, against 85 K for guessing their median. Many of the published ones are only upper bounds, and one is disputed. On the old cases, which are no test of the changes, it grew the metal in 19 of the 24 that did (RPBE in 4, and rev-vdW-DF2 in 2 if every adsorbate crowds every other), and wrongly in 3 of the 11 that didn't. It was off by 78 K (16%; +58 K) in 18 lowest reported temperatures of growth, against 47 K for guessing, and by 267 K (50%; +255 K) in 8 of decomposition, or 126 K (24%; +37 K) with graphite, against 86 K. Temperatures outside 50 to 650 °C count as those ends, and without graphite 9 of the 15 precursors didn't decompose below 650 °C. Most of the processes that grew the metal burn the ligands of Ru, Rh or Ir, and none confirms the model's growth from a chloride, or of a silicide or an aluminide. The model also missed our pass mark on published processes for Co, Cu, Ni, Pt, W and four nitrides, with no silicide or aluminide among them. They were listed beforehand, but the model was then changed after runs on closely related cycles, and a few weren't calculated. In rev-vdW-DF2 it grew the metal in 13 of 15 that did (7 if every adsorbate crowds every other, and 4 in RPBE), though two of those were only a Cu precursor's own decomposition. The count stayed at 13 until more of nitrogen's steps were added, which made it 14, but that came after these results had been seen, so the gain is no test. It grew the metal in just 2 of 12 more that had been set aside as poorer tests. It grew a conducting nitride in 2 of 10 that did, and only from 450 °C. Of 28 that gave an oxide, another nitride or nothing, it wrongly grew the conductor in 11 (4 with that crowding), and nothing in 14. With O₂ or O₃ as the only co-reactant, all 12 processes of Co, Cu, Ni and W really gave oxides, but it gave the metal in 7. It was off by a mean 122 K (23% of the absolute temperature; +89 K with its sign) in 11 lowest reported temperatures of growth, most of all on the nitrides, against 79 K for guessing their median. In 11 temperatures of decomposition, many only bounds and none on Cu or Ni, it was off by 264 K (51%; +264 K), or 135 K (26%; +84 K) with graphite, against 66 K. Those figures count as 650 °C the 2 that didn't grow below that, and the 7 that didn't decompose (1 with graphite)."], "members": [{"member": "Al(C2H5)3", "rev-vdW-DF2": 0.0, "r²SCAN+rVV10": 0.0, "optB88-vdW": 0.0, "RPBE": 0.0}, {"member": "Al(CH3)2Cl and then H2", "rev-vdW-DF2": 0.0, "r²SCAN+rVV10": 0.0, "optB88-vdW": 0.0, "RPBE": 0.0}, {"member": "Al(CH3)3", "rev-vdW-DF2": 0.0, "r²SCAN+rVV10": 0.0, "optB88-vdW": 0.0, "RPBE": 0.0}, {"member": "Al(CH3)3 and then H2", "rev-vdW-DF2": 0.0, "r²SCAN+rVV10": 0.0, "optB88-vdW": 0.0, "RPBE": 0.0}, {"member": "Al(CH3CH(CH2)CH3)3", "rev-vdW-DF2": 0.0, "r²SCAN+rVV10": 0.0, "optB88-vdW": 0.0, "RPBE": 0.0}, {"member": "Al(N(CH3)2)3 and then H2", "rev-vdW-DF2": 0.0, "r²SCAN+rVV10": 0.0, "optB88-vdW": 0.0, "RPBE": 0.0}, {"member": "AlCl3 and then H2", "note": "In rev-vdW-DF2 at 400 °C a dose converts or removes nearly all of the main solid in the one layer within reach, so with a deeper reach it might go on.", "rev-vdW-DF2": 0.0, "r²SCAN+rVV10": 0.0, "optB88-vdW": 0.0, "RPBE": 0.0}, {"member": "AlH(CH3)2", "note": "Near or below the simulated amounts of Al(CH3)*, DFT's layers rebuild the face or react, so their saturation is unsure, and a real face may go on reacting.", "rev-vdW-DF2": 0.0, "r²SCAN+rVV10": 0.0, "optB88-vdW": 0.0, "RPBE": 0.0}, {"member": "AlH3(N(CH3)3)", "note": "In rev-vdW-DF2 the equations couldn't be integrated at some temperatures up to 400 °C, which count as giving no growth.", "rev-vdW-DF2": 0.0, "r²SCAN+rVV10": 0.0, "optB88-vdW": 0.0, "RPBE": 0.0}, {"member": "AlI3 and then H2", "rev-vdW-DF2": 0.0, "r²SCAN+rVV10": 0.0, "optB88-vdW": 0.0, "RPBE": 0.0}], "agreement": {"margin": 25.0, "all methods but RPBE": {"on_each_member's_sign": {"agree": 0, "disagree": 0, "too_close_to_tell": 10}, "on_each_pair's_order": {"agree": 0, "disagree": 0, "too_close_to_tell": 45}}, "all methods": {"on_each_member's_sign": {"agree": 0, "disagree": 0, "too_close_to_tell": 10}, "on_each_pair's_order": {"agree": 0, "disagree": 0, "too_close_to_tell": 45}}, "r²SCAN+rVV10 against rev-vdW-DF2": {"on_each_member's_sign": {"agree": 0, "disagree": 0, "too_close_to_tell": 10}, "on_each_pair's_order": {"agree": 0, "disagree": 0, "too_close_to_tell": 45}, "mean_difference": 0.0, "mean_absolute_difference_as_percent_of_the_mean_size": null, "mean_absolute_difference_in_changes_between_members_as_percent_of_their_mean_size": null}, "optB88-vdW against rev-vdW-DF2": {"on_each_member's_sign": {"agree": 0, "disagree": 0, "too_close_to_tell": 10}, "on_each_pair's_order": {"agree": 0, "disagree": 0, "too_close_to_tell": 45}, "mean_difference": 0.0, "mean_absolute_difference_as_percent_of_the_mean_size": null, "mean_absolute_difference_in_changes_between_members_as_percent_of_their_mean_size": null}, "RPBE against rev-vdW-DF2": {"on_each_member's_sign": {"agree": 0, "disagree": 0, "too_close_to_tell": 10}, "on_each_pair's_order": {"agree": 0, "disagree": 0, "too_close_to_tell": 45}, "mean_difference": 0.0, "mean_absolute_difference_as_percent_of_the_mean_size": null, "mean_absolute_difference_in_changes_between_members_as_percent_of_their_mean_size": null}}}]}